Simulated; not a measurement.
{"series": "The (10-10) films of Ru (hcp) with both faces ending in Ru that, as cut, lies 0.78 Å above the next layer, with O on the upper face", "what_changes": "the thickness", "about": "These values are gathered from the members' own records, and the series may have further members that aren't given here. A pair of members is compared in the methods that have both. The methods disagree on it if two put it in opposite orders, each by more than any stated margin, and it's otherwise too close to tell if one is within that margin. Signs are counted likewise. A percentage is null where the mean size is within the margin. Agreement between methods doesn't show that they're right.", "quantities": [{"quantity": "the ballistic conductance per area along [1-210], in 1/(fΩ m²)", "methods_and_checks": ["Plane-wave DFT in VASP, for perfect, free-standing cuts through the crystal, relaxed in r²SCAN, and scaled to each other method's lattice. The cover has one atom in each repeat of the bare film, or 8.7 per nm². It's perfectly ordered, so it changes the bands but scatters nothing. Its atoms lie 2.7 Å apart, in rows that are 4.3 Å apart and run at 0° to [1-210] and 90° to [0001]. Sizes are nominal. The ballistic conductance counts the open channels at 300 K, and isn't a resistivity. It hasn't been checked against measurements."], "members": [{"member": "0.70 nm, of Ru6O", "note": "It has moments in r²SCAN, unlike the bulk in these runs. r²SCAN tends to overestimate a metal's moments, so they may be too large or spurious. The methods differ by over half on the largest moment, which is part of their spread.", "r²SCAN": 1.35, "PBEsol": 1.42, "RPBE": 1.35}, {"member": "1.17 nm, of Ru10O", "note": "It has moments in r²SCAN, unlike the bulk in these runs. r²SCAN tends to overestimate a metal's moments, so they may be too large or spurious. The methods differ by over half on the largest moment, which is part of their spread.", "r²SCAN": 1.22, "PBEsol": 1.22, "RPBE": 1.18}], "agreement": {"margin": 0.04, "all methods": {"on_each_member's_sign": {"agree": 2, "disagree": 0}, "on_each_pair's_order": {"agree": 1, "disagree": 0}}, "PBEsol against r²SCAN": {"on_each_member's_sign": {"agree": 2, "disagree": 0}, "on_each_pair's_order": {"agree": 1, "disagree": 0}, "mean_difference": 0.035, "mean_absolute_difference_as_percent_of_the_mean_size": 2.7, "mean_absolute_difference_in_changes_between_members_as_percent_of_their_mean_size": 53.8}, "RPBE against r²SCAN": {"on_each_member's_sign": {"agree": 2, "disagree": 0}, "on_each_pair's_order": {"agree": 1, "disagree": 0}, "mean_difference": -0.02, "mean_absolute_difference_as_percent_of_the_mean_size": 1.6, "mean_absolute_difference_in_changes_between_members_as_percent_of_their_mean_size": 30.8}}}, {"quantity": "the ballistic conductance per area along [0001], in 1/(fΩ m²)", "methods_and_checks": ["Plane-wave DFT in VASP, for perfect, free-standing cuts through the crystal, relaxed in r²SCAN, and scaled to each other method's lattice. The cover has one atom in each repeat of the bare film, or 8.7 per nm². It's perfectly ordered, so it changes the bands but scatters nothing. Its atoms lie 2.7 Å apart, in rows that are 4.3 Å apart and run at 0° to [1-210] and 90° to [0001]. Sizes are nominal. The ballistic conductance counts the open channels at 300 K, and isn't a resistivity. It hasn't been checked against measurements."], "members": [{"member": "0.70 nm, of Ru6O", "note": "It has moments in r²SCAN, unlike the bulk in these runs. r²SCAN tends to overestimate a metal's moments, so they may be too large or spurious. The methods differ by over half on the largest moment, which is part of their spread.", "r²SCAN": 0.648, "PBEsol": 0.763, "RPBE": 0.698}, {"member": "1.17 nm, of Ru10O", "note": "It has moments in r²SCAN, unlike the bulk in these runs. r²SCAN tends to overestimate a metal's moments, so they may be too large or spurious. The methods differ by over half on the largest moment, which is part of their spread.", "r²SCAN": 0.819, "PBEsol": 0.838, "RPBE": 0.808}], "agreement": {"margin": 0.05, "all methods": {"on_each_member's_sign": {"agree": 2, "disagree": 0}, "on_each_pair's_order": {"agree": 1, "disagree": 0}}, "PBEsol against r²SCAN": {"on_each_member's_sign": {"agree": 2, "disagree": 0}, "on_each_pair's_order": {"agree": 1, "disagree": 0}, "mean_difference": 0.067, "mean_absolute_difference_as_percent_of_the_mean_size": 9.1, "mean_absolute_difference_in_changes_between_members_as_percent_of_their_mean_size": 56.1}, "RPBE against r²SCAN": {"on_each_member's_sign": {"agree": 2, "disagree": 0}, "on_each_pair's_order": {"agree": 1, "disagree": 0}, "mean_difference": 0.0195, "mean_absolute_difference_as_percent_of_the_mean_size": 4.2, "mean_absolute_difference_in_changes_between_members_as_percent_of_their_mean_size": 35.7}}}, {"quantity": "the adsorption energy over half a molecule, in eV", "methods_and_checks": ["Plane-wave DFT in VASP, for perfect, free-standing cuts through the crystal, relaxed in r²SCAN, and scaled to each other method's lattice. The cover has one atom in each repeat of the bare film, or 8.7 per nm². It's perfectly ordered, so it changes the bands but scatters nothing. Its atoms lie 2.7 Å apart, in rows that are 4.3 Å apart and run at 0° to [1-210] and 90° to [0001]. Sizes are nominal. The ballistic conductance counts the open channels at 300 K, and isn't a resistivity. It hasn't been checked against measurements."], "members": [{"member": "0.70 nm, of Ru6O", "note": "It has moments in r²SCAN, unlike the bulk in these runs. r²SCAN tends to overestimate a metal's moments, so they may be too large or spurious. The methods differ by over half on the largest moment, which is part of their spread.", "r²SCAN": -2.57, "PBEsol": -2.66, "RPBE": -2.14}, {"member": "1.17 nm, of Ru10O", "note": "It has moments in r²SCAN, unlike the bulk in these runs. r²SCAN tends to overestimate a metal's moments, so they may be too large or spurious. The methods differ by over half on the largest moment, which is part of their spread.", "r²SCAN": -2.63, "PBEsol": -2.76, "RPBE": -2.22}], "agreement": {"margin": 0.03, "all methods": {"on_each_member's_sign": {"agree": 2, "disagree": 0}, "on_each_pair's_order": {"agree": 1, "disagree": 0}}, "PBEsol against r²SCAN": {"on_each_member's_sign": {"agree": 2, "disagree": 0}, "on_each_pair's_order": {"agree": 1, "disagree": 0}, "mean_difference": -0.11, "mean_absolute_difference_as_percent_of_the_mean_size": 4.2, "mean_absolute_difference_in_changes_between_members_as_percent_of_their_mean_size": 66.7}, "RPBE against r²SCAN": {"on_each_member's_sign": {"agree": 2, "disagree": 0}, "on_each_pair's_order": {"agree": 1, "disagree": 0}, "mean_difference": 0.42, "mean_absolute_difference_as_percent_of_the_mean_size": 16.2, "mean_absolute_difference_in_changes_between_members_as_percent_of_their_mean_size": 33.3}}}]}